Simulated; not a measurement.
{"property": "nucleation of a metal on a surface: a small cluster, flat against heaped", "metal": "Bi", "atoms": 6, "substrate": "Ti(0001)", "series": ["Bi clusters on Ti(0001), by the number of atoms", "Clusters of 6 atoms on Ti(0001), by the metal", "Clusters of 6 Bi atoms, by the substrate"], "slab": "The slab was cut from the bulk crystal, and its lowest 32 atoms are held. Its cell has 64 atoms.", "method": "Plane-wave PAW DFT, with a dipole correction, a 3×3 k-mesh and 0.15 eV of Gaussian smearing, from which the energies are extrapolated to none. PBEsol (cutoff 420 eV) chose the structures. r²SCAN+rVV10 (450 eV) and RPBE (420 eV) relaxed those again wherever they give a value, with no wider search. Each of these has its own lattice constant, with r²SCAN+rVV10's c/a. In the DFT code each final energy had a search for lower electronic states with collinear spins, which doesn't try every magnetic order. There is no spin–orbit, zero-point or thermal term, and no vibrations were calculated. The free atom is in each method's lowest state, which needn't be the real atom's.", "search": "The learned potentials PET-MAD-S v1.6.0 and PET-OMat-S v1.0.0 (with D3) relaxed 220 random, grown and altered starts, and any that split or came within 4.3 Å of its periodic image was dropped. PBEsol at 420 eV on a 2×2 k-mesh shifted off Γ began to relax 13 of their low structures, and went on with 7, of which 3 had the full settings. A potential also chose some of the relaxations' steps, but every structure here ends on DFT's own forces (at most 0.06 eV/Å, or 0.08 in the other relaxed methods).", "definitions": "A cluster is heaped if an atom sits on top of others, or stands over 1.2 Å above one and clearly further from the slab, so an upright one counts. Any other is called flat, and can be tilted, puckered or even three-dimensional. Either may be a saddle. One under which a bond of the slab has parted counts apart, as reacted. Reactions, alloying and defects weren't searched for. But for their difference, the energies are of the lower of flat and heaped, and a positive binding is a gain.", "known_errors": "This method missed our own marks against measurements. In r²SCAN+rVV10, dimers' binding on metals had a median error of 47% (0.09 eV; always guessing the measured median gives 34%), too strong in 6 of 14, with the right sign in 10 of 11 changes over 0.1 eV. Lone atoms' binding, nearly all on metals, had a median error of 26% (0.53 eV; always guessing the measured median gives 15%), too strong in 21 of 26, with the right sign in 48 of 62 changes over 0.1 eV. Whether the flat cluster of six is the lower gave the observed wetting in 50 of 59 pairs, and wrongly said 'wets' in 9 and 'does not wet' in 0, while guessing that metals alone are wetted gets 50. No nitride, silica or passivated face was among these. A search of twice the effort from another seed, on 25 random pairs of this sort, ended over 0.1 eV lower for 8 of 129 structures and as much higher for 1 (by at most 1.2 eV, or 11% of that one's binding against free atoms). It found 6 forms that the first hadn't, and missed 3. With a denser mesh (and a metal one layer thicker) or a wider sheet, the binding per atom of 12 clusters of four against free atoms moved by at most 0.09 eV (2%). Heaped less flat moved by at most 0.11 eV (10% of its mean size), but for one case whose new search missed the lowest heap, by 2.0 eV.", "doubts": ["Some of these results are doubtful; see the notes after them."], "energies_eV": {"heaped less flat, for the whole cluster (positive if flat is lower)": {"PBEsol": 6.06, "r²SCAN+rVV10": 5.87, "RPBE": 5.31}, "binding per atom, against lone adatoms": {"PBEsol": 0.02, "r²SCAN+rVV10": -0.05, "RPBE": -0.03}, "binding of the last atom, against a lone adatom": {"PBEsol": -0.09, "r²SCAN+rVV10": -0.26, "RPBE": -0.07}, "binding per atom, against free atoms": {"PBEsol": 4.5, "r²SCAN+rVV10": 4.04, "RPBE": 3.57}, "binding against two clusters, of 4 and 2 atoms": {"PBEsol": -0.17, "RPBE": -0.22}, "binding against two clusters, of 3 and 3 atoms": {"PBEsol": -0.35, "RPBE": -0.39}}, "agreement_on_the_sign": {"heaped less flat, for the whole cluster (positive if flat is lower)": "all 3 methods agree", "binding per atom, against lone adatoms": "too close to tell, as a value is within 0.04 eV of zero"}, "structures_in_PBEsol": {"surface_cell_ang": [[11.6, 0.0], [5.8, 10.05]], "flat": {"shape": "planar", "raised_atoms": 0, "distances_between_neighbours_ang": [3.35, 3.36, 3.36, 3.36, 3.36, 3.37], "each_atom's_nearest_in_the_slab_ang": ["Ti 2.87, Ti 2.87, Ti 2.99", "Ti 2.84, Ti 2.98, Ti 2.98", "Ti 2.83, Ti 2.99, Ti 2.99", "Ti 2.87, Ti 2.87, Ti 2.99", "Ti 2.84, Ti 2.99, Ti 2.99", "Ti 2.87, Ti 2.87, Ti 2.99"], "heights_over_the_clean_slab's_highest_atom_but_H_ang": [2.4, 2.34, 2.34, 2.4, 2.34, 2.4], "largest_move_of_a_slab_atom_but_H_ang": 0.3, "atoms'_Hirshfeld_moments_muB": [0.0, 0.0, 0.0, 0.0, 0.0, 0.0], "moment_of_the_cell_muB": 10.0, "work_function_eV": 4.44, "binding_within_the_cluster_lifted_off_and_frozen_eV": 8.56, "binding_of_that_frozen_cluster_to_the_slab_eV": 18.43, "distance_to_its_periodic_image_ang": 5.4, "atoms_from_its_middle_ang": ["Bi -2.71 -1.56 0.03", "Bi -3.07 1.77 -0.03", "Bi 3.08 1.78 -0.03", "Bi 2.70 -1.56 0.03", "Bi 0.00 -3.55 -0.03", "Bi 0.00 3.13 0.03"], "nearest_slab_atoms_ang": ["Ti 4.36 2.52 -2.45", "Ti 0.00 -5.04 -2.44", "Ti -4.37 2.52 -2.44", "Ti -1.53 -2.55 -2.39", "Ti 2.96 -0.05 -2.39", "Ti 1.44 2.59 -2.39", "Ti 1.52 -2.55 -2.39", "Ti -2.97 -0.05 -2.39", "Ti -1.45 2.59 -2.39", "Ti 0.00 4.96 -2.33", "Ti 4.30 -2.48 -2.33", "Ti -4.30 -2.48 -2.33"]}, "heaped": {"shape": "three-dimensional", "raised_atoms": 3, "distances_between_neighbours_ang": [2.94, 2.94, 2.94, 3.13, 3.13, 3.13, 3.84, 3.85, 3.85], "each_atom's_nearest_in_the_slab_ang": ["Ti 5.30", "Ti 2.66, Ti 2.95", "Ti 2.66, Ti 2.95", "Ti 5.30", "Ti 5.30", "Ti 2.66, Ti 2.95"], "heights_over_the_clean_slab's_highest_atom_but_H_ang": [5.28, 2.2, 2.2, 5.28, 5.28, 2.2], "largest_move_of_a_slab_atom_but_H_ang": 0.36, "atoms'_Hirshfeld_moments_muB": [0.0, 0.0, 0.0, 0.0, 0.0, 0.0], "moment_of_the_cell_muB": 11.8, "work_function_eV": 3.81, "binding_within_the_cluster_lifted_off_and_frozen_eV": 11.59, "binding_of_that_frozen_cluster_to_the_slab_eV": 9.35, "distance_to_its_periodic_image_ang": 8.5, "atoms_from_its_middle_ang": ["Bi 1.70 -0.02 1.54", "Bi -1.12 1.92 -1.54", "Bi -1.11 -1.92 -1.54", "Bi -0.86 -1.46 1.54", "Bi -0.83 1.48 1.54", "Bi 2.22 0.00 -1.54"], "nearest_slab_atoms_ang": ["Ti 2.98 0.01 -4.09", "Ti -1.51 2.59 -4.09", "Ti -1.50 -2.59 -4.09", "Ti 0.00 0.00 -3.48", "Ti 1.38 -2.39 -3.53", "Ti -2.77 0.00 -3.53", "Ti 1.38 2.39 -3.53"]}}, "lone_adatom": {"binding_against_the_free_atom_eV": {"PBEsol": 4.48, "r²SCAN+rVV10": 4.09, "RPBE": 3.6}, "in_PBEsol": {"each_atom's_nearest_in_the_slab_ang": ["Ti 2.81, Ti 2.81, Ti 3.02"], "heights_over_the_clean_slab's_highest_atom_but_H_ang": [2.13], "largest_move_of_a_slab_atom_but_H_ang": 0.24, "atoms'_Hirshfeld_moments_muB": [0.0], "moment_of_the_cell_muB": 15.3, "work_function_eV": 4.48}}, "free_atom's_unpaired_electrons": {"PBEsol": 3.0, "r²SCAN+rVV10": 3.0, "RPBE": 3.0}, "clean_slab_in_PBEsol": {"work_function_eV": 4.47}, "other_runs": "Those of the lone adatom, the clean slab and the other references are in this pair's record of two atoms, and each smaller cluster's in its own.", "notes_on_the_results": {"doubts": ["With 6 Bi a learned potential gave a lower structure that came too near its periodic image, such as an endless chain, so a larger cell may hold a lower and longer shape.", "The program questioned the state or energy of the lone adatom in PBEsol (unconfirmed_state), the flat cluster of 5 in PBEsol (unconfirmed_state), the flat cluster in PBEsol (unconfirmed_state), the heaped cluster in PBEsol (unconfirmed_state) and the clean slab in PBEsol (unconfirmed_state).", "The clean slab is magnetic in PBEsol, r²SCAN+rVV10 and RPBE, which may be an artefact, and the energies there include whatever of that magnetism the metal quenches."]}, "run_times": ["search for a cluster's structures on the learned potential PET-MAD-S v1.6.0 (70 atoms): 534 s on 8 vCPUs (Intel Xeon).", "search for a cluster's structures on the learned potential PET-OMat-S v1.0.0 (70 atoms): 291 s on 8 vCPUs (Intel Xeon).", "PBEsol points of a first look at a cluster (first steps chosen on PET-MAD-S v1.6.0, corrected to them), in the DFT code, 5 runs (70 atoms): 189 to 342 s each on 8 vCPUs (AMD EPYC, AMD EPYC 9755, Intel Xeon).", "PBEsol points of a first look at a cluster (first steps chosen on PET-OMat-S v1.0.0, corrected to them), in the DFT code, 8 runs (70 atoms): 216 to 533 s each on 8 vCPUs (AMD EPYC, AMD EPYC 9755, Intel Xeon).", "PBEsol points that relax a cluster (first steps chosen on PET-MAD-S v1.6.0, corrected to them), in the DFT code, 2 runs (70 atoms): 125 to 254 s each on 8 vCPUs (AMD EPYC 9755, Intel Xeon).", "PBEsol points that relax a cluster (first steps chosen on PET-OMat-S v1.0.0, corrected to them), in the DFT code, 2 runs (70 atoms): 142 to 739 s each on 8 vCPUs (AMD EPYC 9755, Intel Xeon).", "PBEsol points that relax a cluster, with the search for lower states (first steps chosen on PET-OMat-S v1.0.0, corrected to them), in the DFT code, 2 runs (70 atoms): 1,235 to 5,117 s each on 16 vCPUs (AMD EPYC, Intel Xeon).", "PBEsol points that relax a cluster, with the search for lower states (first steps chosen on PET-MAD-S v1.6.0, corrected to them), in the DFT code (70 atoms): 1,391 s on 16 vCPUs (Intel Xeon 6975P-C).", "r²SCAN+rVV10 points that relax a cluster, with the search for lower states (first steps chosen on PET-OMat-S v1.0.0, corrected to them), in the DFT code, 2 runs (70 atoms): 816 to 914 s each on 16 vCPUs (AMD EPYC).", "RPBE points that relax a cluster, with the search for lower states (first steps chosen on PET-OMat-S v1.0.0, corrected to them), in the DFT code, 2 runs (70 atoms): 426 to 446 s each on 16 vCPUs (AMD EPYC, Intel Xeon).", "PBEsol single points of a cluster lifted off its slab, with the search for lower states, in the DFT code, 2 runs (6 atoms): 67 to 162 s each on 8 vCPUs (Intel Xeon)."]}